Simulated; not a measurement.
{"series": "added HF, on GaN(0001), with OH on three in four of the top Ga atoms and H₂O on the rest", "what_changes": "the coverage", "about": "These values are gathered from the members' own records, and the series may have further members that aren't given here. A pair of members is compared in the methods that have both. The methods disagree on it if two put it in opposite orders, each by more than any stated margin, and it's otherwise too close to tell if one is within that margin. Signs are counted likewise. A percentage is null where the mean size is within the margin. Agreement between methods doesn't show that they're right.", "quantities": [{"quantity": "the mean energy of HF(g) → HF(surface, split or whole), in eV"}, {"quantity": "the rise of the vacuum level over the slab's inside, in eV", "methods_and_checks": ["r²SCAN+rVV10, on the lowest structures that a search on learned potentials and DFT's relaxations found. A mean or a change counts from the starting surface. RPBE, rev-vdW-DF2 and HSE06 are single points on the r²SCAN+rVV10 structures and lattice, and of those only rev-vdW-DF2 has dispersion. The cell keeps the untreated lattice, so a modified layer can be strained. Energies have no zero-point, thermal or spin–orbit terms, and none is a barrier. These values haven't been checked against measurements. A rebuilt layer's shift of levels depends on the structure that its search ended in, which all the methods share. In 76 such layers a second search moved it by a mean 22% (0.24 eV) in r²SCAN+rVV10, and by up to 2 eV, with a change of sign. It moved 78 plain overlayers' shifts by a mean 4%, and seven of those by 0.05 to 0.5 eV."], "members": [{"member": "1.0 per nm², or 1/12 for each (1×1) cell of the unreconstructed face", "note": "Its own record lists a doubt.", "RPBE": 0.5, "rev-vdW-DF2": 0.5, "HSE06": 0.55}, {"member": "1.9 per nm², or 1/6 for each (1×1) cell of the unreconstructed face", "note": "Its own record lists a doubt.", "RPBE": 0.16, "rev-vdW-DF2": 0.17, "HSE06": 0.19}, {"member": "3.8 per nm², or 1/3 for each (1×1) cell of the unreconstructed face", "note": "Its own record lists a doubt.", "rev-vdW-DF2": 0.72, "HSE06": 0.78}, {"member": "5.7 per nm², or 1/2 for each (1×1) cell of the unreconstructed face", "note": "Its own record lists a doubt.", "RPBE": 0.79, "rev-vdW-DF2": 0.76, "HSE06": 0.85}, {"member": "7.6 per nm², or 2/3 for each (1×1) cell of the unreconstructed face", "note": "Its own record lists a doubt.", "RPBE": 0.69, "rev-vdW-DF2": 0.69, "HSE06": 0.76}]}, {"quantity": "the energy to take off NH₃(g), in eV", "methods_and_checks": ["r²SCAN+rVV10. Each value is one local removal from the lowest structure that a search found, with ligands from within 5 Å. What stays behind was only relaxed, so a value is an upper bound, and can jump by several eV between members with the atom that was within reach and how well its hole heals. All the methods share those structures, so their agreement doesn't make such a jump a trend in etching. None has been checked against a measurement. RPBE, rev-vdW-DF2 and HSE06 are single points on the r²SCAN+rVV10 structures and lattice, and of those only rev-vdW-DF2 has dispersion. The cell keeps the untreated lattice, so a modified layer can be strained. Energies have no zero-point, thermal or spin–orbit terms, and none is a barrier."], "members": [{"member": "1.0 per nm², or 1/12 for each (1×1) cell of the unreconstructed face", "note": "Bonds cut: 1 Ga–N. It had 3 of its 3 ligands already. Its own record lists a doubt.", "RPBE": 0.68, "rev-vdW-DF2": 1.12, "HSE06": 0.99}, {"member": "1.9 per nm², or 1/6 for each (1×1) cell of the unreconstructed face", "note": "Bonds cut: 1 Ga–N. It had 3 of its 3 ligands already. Its own record lists a doubt.", "RPBE": 0.7, "rev-vdW-DF2": 1.14, "HSE06": 1.0}, {"member": "3.8 per nm², or 1/3 for each (1×1) cell of the unreconstructed face", "note": "Bonds cut: 1 Ga–N. It had 3 of its 3 ligands already. Its own record lists a doubt.", "RPBE": 1.02, "rev-vdW-DF2": 1.52, "HSE06": 1.38}, {"member": "5.7 per nm², or 1/2 for each (1×1) cell of the unreconstructed face", "note": "Bonds cut: 1 Ga–N. It had 3 of its 3 ligands already. Its own record lists a doubt.", "RPBE": 0.9, "rev-vdW-DF2": 1.25, "HSE06": 1.14}, {"member": "7.6 per nm², or 2/3 for each (1×1) cell of the unreconstructed face", "note": "Bonds cut: 1 Ga–N. It had 3 of its 3 ligands already. With the rest in its lowest known form it would be 1.66 eV in r²SCAN+rVV10. Its own record lists a doubt.", "RPBE": 1.02, "rev-vdW-DF2": 1.6, "HSE06": 1.49}]}, {"quantity": "the energy to take off GaF₃(g), in eV", "methods_and_checks": ["r²SCAN+rVV10. Each value is one local removal from the lowest structure that a search found, with ligands from within 5 Å. What stays behind was only relaxed, so a value is an upper bound, and can jump by several eV between members with the atom that was within reach and how well its hole heals. All the methods share those structures, so their agreement doesn't make such a jump a trend in etching. None has been checked against a measurement. RPBE, rev-vdW-DF2 and HSE06 are single points on the r²SCAN+rVV10 structures and lattice, and of those only rev-vdW-DF2 has dispersion. The cell keeps the untreated lattice, so a modified layer can be strained. Energies have no zero-point, thermal or spin–orbit terms, and none is a barrier."], "members": [{"member": "3.8 per nm², or 1/3 for each (1×1) cell of the unreconstructed face", "note": "Bonds cut: 3 Ga–O, 1 Ga–N and 2 Ga–F. It had 2 of its 3 ligands, and took 1 from other atoms. Its own record lists a doubt.", "RPBE": 2.23, "rev-vdW-DF2": 3.41, "HSE06": 3.45}, {"member": "5.7 per nm², or 1/2 for each (1×1) cell of the unreconstructed face", "note": "Bonds cut: 4 Ga–O and 1 Ga–F. It had 2 of its 3 ligands, and took 1 from other atoms. Its own record lists a doubt.", "RPBE": 1.87, "rev-vdW-DF2": 2.84, "HSE06": 2.79}, {"member": "7.6 per nm², or 2/3 for each (1×1) cell of the unreconstructed face", "note": "Bonds cut: 4 Ga–O and 1 Ga–F. It had 2 of its 3 ligands, and took 1 from other atoms. Its own record lists a doubt.", "RPBE": 1.97, "rev-vdW-DF2": 2.93, "HSE06": 2.85}]}]}